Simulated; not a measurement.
{"series": "Diffusion of Ar along interfaces of Rh (fcc)", "what_changes": "the liner or cap", "about": "These values are gathered from the members' own records, and the series may have further members that aren't given here. A pair of members is compared in the methods that have both. The methods disagree on it if two put it in opposite orders, each by more than any stated margin, and it's otherwise too close to tell if one is within that margin. Signs are counted likewise. A percentage is null where the mean size is within the margin. Agreement between methods doesn't show that they're right.", "quantities": [{"quantity": "activation energy in the easiest direction, in eV", "methods_and_checks": ["r²SCAN forms and saddles in the DFT code, from a learned potential's search, with the other methods as single points on those structures, scaled to their own lattices. They're at 0 K, with one defect in a small periodic cell. Each activation energy counts from the lowest state in its own cell, so an interface that binds the mover can have a higher one than the crystal and still carry more. H, B, C, N and O were made to travel only as interstitials. Guests weren't tried inside the liner or cap. This sort missed its lab check, of activation energies along wires' interfaces. Differences between liners or caps were off by 0.39 eV, or 128% of their measured size. Real liners and caps are often amorphous, and ours are crystals."], "members": [{"member": "coincidence interface of Rh(111) with O-terminated α-quartz SiO2(0001)", "note": "For Ar as an interstitial, or on a site beside an interstitial Rh atom, at the interface: the host can rebuild around it into a structure that is 2.13 eV lower in r²SCAN, at the relaxations' settings. That was set aside, so its forms here are only metastable, and a route through rebuilt ones might have a lower top. For Ar as an interstitial, or on a site beside an interstitial Rh atom, at the interface: it probably lies lower just beyond the searched zone, so it may not stay at the interface.", "r²SCAN": 2.61, "PBEsol": 2.34, "RPBE": 2.52}, {"member": "coincidence interface of Rh(111) with Ti-terminated TiN(111)", "r²SCAN": 2.49, "PBEsol": 2.89, "RPBE": 2.31}, {"member": "coincidence interface of Rh(111) with β-Si3N4(0001)", "note": "For Ar as an interstitial, or on a site beside an interstitial Rh atom, at the interface: it probably lies lower just beyond the searched zone, so it may not stay at the interface.", "r²SCAN": 2.72, "PBEsol": 2.55, "RPBE": 2.77}], "agreement": {"margin": 0.05, "all methods": {"on_each_member's_sign": {"agree": 3, "disagree": 0}, "on_each_pair's_order": {"agree": 1, "disagree": 2}}, "PBEsol against r²SCAN": {"on_each_member's_sign": {"agree": 3, "disagree": 0}, "on_each_pair's_order": {"agree": 1, "disagree": 2}, "mean_difference": -0.0133, "mean_absolute_difference_as_percent_of_the_mean_size": 10.7, "mean_absolute_difference_in_changes_between_members_as_percent_of_their_mean_size": 291.3}, "RPBE against r²SCAN": {"on_each_member's_sign": {"agree": 3, "disagree": 0}, "on_each_pair's_order": {"agree": 3, "disagree": 0}, "mean_difference": -0.0733, "mean_absolute_difference_as_percent_of_the_mean_size": 4.1, "mean_absolute_difference_in_changes_between_members_as_percent_of_their_mean_size": 100.0}}}, {"quantity": "segregation energy of the lowest state, in eV (negative where it's bound)", "methods_and_checks": ["r²SCAN forms and saddles in the DFT code, from a learned potential's search, with the other methods as single points on those structures, scaled to their own lattices. They're at 0 K, with one defect in a small periodic cell. Each activation energy counts from the lowest state in its own cell, so an interface that binds the mover can have a higher one than the crystal and still carry more. H, B, C, N and O were made to travel only as interstitials. Guests weren't tried inside the liner or cap. This sort missed its lab check, of activation energies along wires' interfaces. Differences between liners or caps were off by 0.39 eV, or 128% of their measured size. Real liners and caps are often amorphous, and ours are crystals."], "members": [{"member": "coincidence interface of Rh(111) with O-terminated α-quartz SiO2(0001)", "note": "For Ar as an interstitial, or on a site beside an interstitial Rh atom, at the interface: the host can rebuild around it into a structure that is 2.13 eV lower in r²SCAN, at the relaxations' settings. That was set aside, so its forms here are only metastable, and a route through rebuilt ones might have a lower top. For Ar as an interstitial, or on a site beside an interstitial Rh atom, at the interface: it probably lies lower just beyond the searched zone, so it may not stay at the interface.", "r²SCAN": -5.2, "PBEsol": -4.99, "RPBE": -5.08}, {"member": "coincidence interface of Rh(111) with Ti-terminated TiN(111)", "r²SCAN": -0.89, "PBEsol": -0.75, "RPBE": -0.82}, {"member": "coincidence interface of Rh(111) with β-Si3N4(0001)", "note": "For Ar as an interstitial, or on a site beside an interstitial Rh atom, at the interface: it probably lies lower just beyond the searched zone, so it may not stay at the interface.", "r²SCAN": -3.47, "PBEsol": -3.24, "RPBE": -3.33}], "agreement": {"margin": 0.05, "all methods": {"on_each_member's_sign": {"agree": 3, "disagree": 0}, "on_each_pair's_order": {"agree": 3, "disagree": 0}}, "PBEsol against r²SCAN": {"on_each_member's_sign": {"agree": 3, "disagree": 0}, "on_each_pair's_order": {"agree": 3, "disagree": 0}, "mean_difference": 0.193, "mean_absolute_difference_as_percent_of_the_mean_size": 6.1, "mean_absolute_difference_in_changes_between_members_as_percent_of_their_mean_size": 2.1}, "RPBE against r²SCAN": {"on_each_member's_sign": {"agree": 3, "disagree": 0}, "on_each_pair's_order": {"agree": 3, "disagree": 0}, "mean_difference": 0.11, "mean_absolute_difference_as_percent_of_the_mean_size": 3.5, "mean_absolute_difference_in_changes_between_members_as_percent_of_their_mean_size": 1.6}}}, {"quantity": "activation energy in the easiest direction less the perfect crystal's, in eV", "methods_and_checks": ["r²SCAN forms and saddles in the DFT code, from a learned potential's search, with the other methods as single points on those structures, scaled to their own lattices. They're at 0 K, with one defect in a small periodic cell. Each activation energy counts from the lowest state in its own cell, so an interface that binds the mover can have a higher one than the crystal and still carry more. H, B, C, N and O were made to travel only as interstitials. Guests weren't tried inside the liner or cap. This sort missed its lab check, of activation energies along wires' interfaces. Differences between liners or caps were off by 0.39 eV, or 128% of their measured size. Real liners and caps are often amorphous, and ours are crystals."], "members": [{"member": "coincidence interface of Rh(111) with O-terminated α-quartz SiO2(0001)", "note": "For Ar as an interstitial, or on a site beside an interstitial Rh atom, at the interface: the host can rebuild around it into a structure that is 2.13 eV lower in r²SCAN, at the relaxations' settings. That was set aside, so its forms here are only metastable, and a route through rebuilt ones might have a lower top. For Ar as an interstitial, or on a site beside an interstitial Rh atom, at the interface: it probably lies lower just beyond the searched zone, so it may not stay at the interface.", "r²SCAN": -0.11, "PBEsol": -0.77, "RPBE": -0.02}, {"member": "coincidence interface of Rh(111) with Ti-terminated TiN(111)", "r²SCAN": -0.22, "PBEsol": -0.22, "RPBE": -0.23}, {"member": "coincidence interface of Rh(111) with β-Si3N4(0001)", "note": "For Ar as an interstitial, or on a site beside an interstitial Rh atom, at the interface: it probably lies lower just beyond the searched zone, so it may not stay at the interface.", "r²SCAN": 0.0, "PBEsol": -0.55, "RPBE": 0.22}], "agreement": {"margin": 0.05, "all methods": {"on_each_member's_sign": {"agree": 1, "disagree": 1, "too_close_to_tell": 1}, "on_each_pair's_order": {"agree": 1, "disagree": 2}}, "PBEsol against r²SCAN": {"on_each_member's_sign": {"agree": 2, "disagree": 0, "too_close_to_tell": 1}, "on_each_pair's_order": {"agree": 1, "disagree": 2}, "mean_difference": -0.403, "mean_absolute_difference_as_percent_of_the_mean_size": 366.7, "mean_absolute_difference_in_changes_between_members_as_percent_of_their_mean_size": 300.0}, "RPBE against r²SCAN": {"on_each_member's_sign": {"agree": 1, "disagree": 0, "too_close_to_tell": 2}, "on_each_pair's_order": {"agree": 3, "disagree": 0}, "mean_difference": 0.1, "mean_absolute_difference_as_percent_of_the_mean_size": 97.0, "mean_absolute_difference_in_changes_between_members_as_percent_of_their_mean_size": 104.5}}}, {"quantity": "activation energy of that mover's dilute flux in the easiest direction less the perfect crystal's, in eV (with the segregation energy counted)", "methods_and_checks": ["r²SCAN forms and saddles in the DFT code, from a learned potential's search, with the other methods as single points on those structures, scaled to their own lattices. They're at 0 K, with one defect in a small periodic cell. Each activation energy counts from the lowest state in its own cell, so an interface that binds the mover can have a higher one than the crystal and still carry more. H, B, C, N and O were made to travel only as interstitials. Guests weren't tried inside the liner or cap. This sort missed its lab check, of activation energies along wires' interfaces. Differences between liners or caps were off by 0.39 eV, or 128% of their measured size. Real liners and caps are often amorphous, and ours are crystals."], "members": [{"member": "coincidence interface of Rh(111) with O-terminated α-quartz SiO2(0001)", "note": "For Ar as an interstitial, or on a site beside an interstitial Rh atom, at the interface: the host can rebuild around it into a structure that is 2.13 eV lower in r²SCAN, at the relaxations' settings. That was set aside, so its forms here are only metastable, and a route through rebuilt ones might have a lower top. For Ar as an interstitial, or on a site beside an interstitial Rh atom, at the interface: it probably lies lower just beyond the searched zone, so it may not stay at the interface.", "r²SCAN": -5.31, "PBEsol": -5.76, "RPBE": -5.1}, {"member": "coincidence interface of Rh(111) with Ti-terminated TiN(111)", "r²SCAN": -1.11, "PBEsol": -0.97, "RPBE": -1.05}, {"member": "coincidence interface of Rh(111) with β-Si3N4(0001)", "note": "For Ar as an interstitial, or on a site beside an interstitial Rh atom, at the interface: it probably lies lower just beyond the searched zone, so it may not stay at the interface.", "r²SCAN": -3.46, "PBEsol": -3.79, "RPBE": -3.11}], "agreement": {"margin": 0.05, "all methods": {"on_each_member's_sign": {"agree": 3, "disagree": 0}, "on_each_pair's_order": {"agree": 3, "disagree": 0}}, "PBEsol against r²SCAN": {"on_each_member's_sign": {"agree": 3, "disagree": 0}, "on_each_pair's_order": {"agree": 3, "disagree": 0}, "mean_difference": -0.213, "mean_absolute_difference_as_percent_of_the_mean_size": 9.3, "mean_absolute_difference_in_changes_between_members_as_percent_of_their_mean_size": 14.0}, "RPBE against r²SCAN": {"on_each_member's_sign": {"agree": 3, "disagree": 0}, "on_each_pair's_order": {"agree": 3, "disagree": 0}, "mean_difference": 0.207, "mean_absolute_difference_as_percent_of_the_mean_size": 6.3, "mean_absolute_difference_in_changes_between_members_as_percent_of_their_mean_size": 6.9}}}]}